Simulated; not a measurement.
{"formula": "LaAu4Al8Si", "space_group": "I4/mmm", "property": "Bader charges", "method": {"name": "r²SCAN, with Bader's analysis of the density", "program": "our DFT code", "known_error": "In our tests on over 100 crystals, our DFT code's and VASP's mean charges of an element differed by 0.01 e in the median, and by about 0.3 e at most, in perchlorates, where our DFT code's match a calculation with all the electrons."}, "notes": ["Sites are numbered by element in the order of the structure's list, and are given only where an element's atoms differ by 0.05 e or more.", "A Bader charge is not an oxidation state: in a salt it's usually smaller, and in an alloy it also counts how the atoms share the space.", "Our own script averages the atoms' charges, and gives any maximum of the density on a bond between two like atoms of a non-metal or metalloid to those atoms.", "Electrons between the atoms, as in an electride, count as an atom's unless the density has a maximum there.", "The values leave out spin–orbit coupling."], "structure": {"cell": {"a": 6.064, "c": 28.498}, "sites": [["La", "4d", 0, 0.5, 0.25], ["Au", "2a", 0, 0, 0], ["Au", "2b", 0, 0, 0.5], ["Au", "4e", 0, 0, 0.2059], ["Au", "8g", 0, 0.5, 0.1046], ["Al", "16m", 0.2495, 0.2495, 0.3447], ["Al", "16m", 0.2495, 0.2495, 0.4477], ["Si", "4e", 0, 0, 0.2931]], "relaxed_in": "r²SCAN", "starting_structure": "a guess, made by putting other elements into another crystal's structure, and relaxing or resizing it with learned potentials"}, "values": {"mean_charges_e": {"La": 1.52, "Au": -3.51, "Al": 1.81, "Si": -1.95}, "charges_of_unlike_sites_e": {"Au1": -3.7, "Au2": -3.81, "Au3": -2.71, "Au4": -3.78, "Al1": 1.75, "Al2": 1.87}, "mean_basin_volumes_Å3": {"La": 21.8, "Au": 36.9, "Al": 8.1, "Si": 27.7}}, "ground_state": {"method": "r²SCAN", "program": "our DFT code", "energy_above_hull_meV_per_atom": 0, "magnetic_order": "none"}, "run_times": {"this_property": ["Our DFT code, r²SCAN single point with Bader charges (28 atoms, 243 k-points): 15 s on 16 vCPUs (AMD EPYC)."]}}